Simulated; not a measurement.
{"formula": "Ca3LaPt8", "space_group": "R3m", "property": "Bader charges", "method": {"name": "r²SCAN, with Bader's analysis of the density", "program": "our DFT code", "known_error": "In our tests on over 100 crystals, our DFT code's and VASP's mean charges of an element differed by 0.01 e in the median, and by about 0.3 e at most, in perchlorates, where our DFT code's match a calculation with all the electrons."}, "notes": ["A Bader charge is not an oxidation state: in a salt it's usually smaller, and in an alloy it also counts how the atoms share the space.", "Our own script averages the atoms' charges, and gives any maximum of the density on a bond between two like atoms of a non-metal or metalloid to those atoms.", "Electrons between the atoms, as in an electride, count as an atom's unless the density has a maximum there.", "The values leave out spin–orbit coupling."], "values": {"mean_charges_e": {"Ca": 1.41, "La": 1.58, "Pt": -0.73}, "mean_basin_volumes_Å3": {"Ca": 12.8, "La": 19.8, "Pt": 21.2}}, "structure": {"cell": {"a": 5.443, "c": 26.678}, "sites": [["Ca", "3a", 0, 0, 0], ["Ca", "3a", 0, 0, 0.1229], ["Ca", "3a", 0, 0, 0.4937], ["La", "3a", 0, 0, 0.6207], ["Pt", "3a", 0, 0, 0.3095], ["Pt", "3a", 0, 0, 0.8089], ["Pt", "9b", 0.1663, 0.8337, 0.3929], ["Pt", "9b", 0.1664, 0.8336, 0.8918]], "relaxed_in": "r²SCAN", "starting_structure": "a guess, made by putting other elements into another crystal's structure, and relaxing or resizing it with learned potentials"}, "ground_state": {"method": "r²SCAN", "program": "our DFT code", "energy_above_hull_meV_per_atom": 3, "magnetic_order": "none"}, "run_times": {"this_property": ["Our DFT code, r²SCAN single point with Bader charges (12 atoms, 500 k-points): 66 s on 4 vCPUs (AMD EPYC)."]}}